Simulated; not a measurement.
{"formula": "Rh2Ta9S6", "space_group": "P-62m", "property": "orbital make-up of the electronic states", "method": {"name": "r²SCAN, with Löwdin's projections of the states", "program": "our DFT code", "known_error": "In our tests on 61 crystals, our DFT code and VASP agreed within 0.05 eV on a centre and 1 point on a share nine times in ten, but another choice of orbitals often changes a share by 10 to 60% of itself, and typically moves a centre by 0.1 eV, or by 0.3 for an early metal's d and 0.7 for a metal's p."}, "notes": ["Our DFT code projects the states on free atoms' orbitals, made orthogonal by Löwdin's method, and our own script averages over energy, so counts and shares are approximate.", "A shell's centre is the mean energy of the middle 80% of its filled states, over all its element's atoms, and its marks are the means around their 10% and 90% points. Its count includes its share of the bonds, so a formally empty shell has one too.", "Energies are from the Fermi level, and states are counted down to −12 eV, or −17 for Ta 5d and S 3p. A shell may have gaps between its marks, so its centre is a mean and needn't be a level. Weight in a distant band can pull a mark far out, and the centre too.", "Densities of states are of both spins, and are converged to about 5%, except beside narrow peaks and in dips. Those at the Fermi level are averaged over about 0.1 eV, so beside a steep edge they take in its tail.", "The rest of the states lies in shells that aren't named, such as most elements' outer s, or in no orbital, as between the atoms. Most metals' empty p shells aren't projected on, so their neighbours' counts and shares take in part of that weight.", "These states are calculated without spin–orbit coupling, which would split Ta 5d."], "structure": {"cell": {"a": 10.438, "c": 3.344}, "sites": [["Rh", "2c", "1/3", "2/3", 0], ["Ta", "3f", 0.4597, 0, 0], ["Ta", "6k", 0.1958, 0.7428, 0.5], ["S", "3f", 0.7069, 0, 0], ["S", "3g", 0.2797, 0, 0.5]], "relaxed_in": "r²SCAN", "starting_structure": "a guess, made by putting other elements into another crystal's structure, and relaxing or resizing it with learned potentials"}, "values": {"filled_shells": {"Rh 4d": {"electrons_per_atom": 8.1, "centre_eV": -3.92, "lower_mark_eV": -5.2, "upper_mark_eV": -1.7}, "Ta 5d": {"electrons_per_atom": 4.0, "centre_eV": -3.12, "lower_mark_eV": -7.4, "upper_mark_eV": -0.6}, "S 3p": {"electrons_per_atom": 4.4, "centre_eV": -5.38, "lower_mark_eV": -7.3, "upper_mark_eV": -2.7}}, "states_at_the_fermi_level_per_eV_per_atom": 0.38, "mean_states_per_eV_per_atom_in_ranges_from_the_fermi_level": {"−1.5 to 0 eV": 0.51, "−0.3 to 0 eV": 0.54, "0 to 0.3 eV": 0.26, "0 to 1.5 eV": 0.53}, "shares_at_the_fermi_level_percent": {"Ta 5d": 73, "Rh 4d": 15, "S 3p": 5, "the rest": 7}, "states_at_the_fermi_level_per_eV_per_atom_of_its_element": {"Rh 4d": 0.48, "Ta 5d": 0.52, "S 3p": 0.053}}, "ground_state": {"method": "r²SCAN", "program": "our DFT code", "energy_above_hull_meV_per_atom": 42, "magnetic_order": "none"}, "notes_on_the_results": {"notes": ["Within 1.5 eV of the Fermi level the density of states, per eV and atom and averaged over about 0.1 eV, is highest (1.05) at +1.45 eV. Within 1.5 eV of the Fermi level it is lowest (0.25) at +0.15 eV."]}, "run_times": {"this_property": ["Our DFT code, r²SCAN single point with density of states (17 atoms, 176 k-points, 1,280-point k-mesh for the density of states): 2.6 min on 16 vCPUs (Intel Xeon)."]}}